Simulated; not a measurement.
{"reaction": "SnCl2 + CH3CH2OH → Sn(CH3CH2O)Cl + HCl", "what": "Protolysis in the gas: the CH3CH2O of CH3CH2OH takes the place of Cl on Sn, and that leaves with its H.", "about": "One reaction of two uncharged molecules in the gas. The first is a precursor for atomic layer or chemical vapour deposition, a fragment of one or the product of its earlier exchanges, and the other a co-reactant, etchant, by-product or radical that it may meet. Such reactions run where doses overlap, and are only analogues of those on a surface. The reaction was listed by rule, so the same pair may react faster in another way, and its molecules may never have been made. Each is taken as a monomer, though some, such as BH3 and many of Al's, dimerise. Formulas show which atoms are joined, and no multiple bonds.", "method": {"program": "PySCF 2.15.1, in Gaussian basis sets with density fitting. Elements beyond Kr have scalar-relativistic core potentials, and lighter ones no relativity.", "search": "The learned potential OrbMol-v2 searched each molecule's shapes, conformers and spins. It sought the path from random guesses with the bonds half made, and by drawing the free molecules together, and followed each saddle down on both sides. Isomers of one complex are taken to interconvert freely.", "structures": "The lowest few forms of each molecule and the lowest path's saddles were relaxed in ωB97X-D3(BJ), in def2-TZVP with def2-SVP on C and H. So were that path's intermediates, and the reactants' complex and the deepest one where the potential binds them by over 34 kJ/mol, in one whole spin. That functional also gave the harmonic vibrations (by finite differences), the dipoles, the Mayer bond orders and the Hirshfeld charges, whose free atoms are spherical, spin-restricted Hartree–Fock ones.", "energies": "Single points on those structures in def2-TZVPD, with no counterpoise correction. ωB97M-V is the main method, and each molecule has the spin that is lowest in it. Open shells are unrestricted, and so is a singlet saddle, pair's complex or molecule with a partly filled d shell, where ωB97X-D3(BJ) finds that lower. Those states were tested for stability only in that functional, from which the others start. The d⁰ molecules of Cr, Ru and Os were tested too, unless a doubt says otherwise, but are taken as open shells only where all four functionals prefer that by 8 kJ/mol or more, since exact exchange favours it. Other singlet molecules are restricted and untested. r²SCAN has no exact exchange, and usually puts barriers too low. Spin–orbit coupling is left out, but for the levels of free O, OH and halogen atoms, which are from separate first-order PBE0 runs in our DFT code.", "CCSD(T)": "On restricted Hartree–Fock orbitals with a frozen core, in def2-TZVPP, plus MP2's change on going to def2-QZVPP. It isn't extrapolated to a complete basis. Transition metals' outer s and p shells, and the d shells of Ga to Br and In to I, are correlated in these valence bases with no counterpoise correction, which overbinds their saddles and complexes (by up to 26 kJ/mol, or 39%, in a few tests in MP2).", "thermal_terms": "Ideal gases at 1 bar, of rigid rotors with unscaled harmonic vibrations, each in one conformer. The entropy of modes under about 100 cm⁻¹ is damped by Grimme's formula. All the methods share these terms.", "rates": "Transition-state theory from the free reactants over each saddle, with Eckart's tunnelling. That is in series with their meeting, as hard spheres 5 Å across, and with the products' parting, by detailed balance with such a meeting (or for a single product, with its falling apart at kT/h). They're forward rates, in the limit of high pressure, with any complex in a steady state. An error of 10 kJ/mol changes one eightfold at 300 °C. The shared entropies' error can be tenfold too, and isn't in the spread."}, "known_errors": ["Against measurements on small molecules, ωB97M-V missed three of our five marks. Its reaction enthalpies are off by 7 kJ/mol on average (8%) in 27 cases with no transition metal, which passed, and by 20 (24%) in 14 with one, which missed. Its 16 rates of abstraction are off threefold on average, which passed. Its 12 other rates are off twentyfold, and their changes between like cases by 106%, which missed. The worst are its only two of transition metals: Ti(NMe2)4 with NH3 is ten million times too slow, for no known reason, and Fe(CO)4 with H2, which changes spin, 20,000 times too fast. Its 20 activation energies are off by 7 kJ/mol (42%), which missed. In that order CCSD(T), which lacks that Ti case, is off by 6%, 16%, elevenfold, eightfold and 21%. Four more cases have no calculated rate. Nearly all the rates are of silanes and germanes, and none is of Mo, W, Ru, Rh or Ir, nor of an exchange between centres, a silylation, an addition to an oxo or a transfer of O.", "In 47 random cases with a rate, most of them small, a separate search from other random starts gave one over ten times higher in 1 (2%), by 300,000 times, and over ten times lower in 2.", "DFT refines only the potential's lowest saddle for a stage, unless that fails. "], "molecules": {"SnCl2": {"spin": "singlet", "reacting_bonds": ["Sn–Cl 2.35 Å, order 1.01"], "charges_e": ["Sn +0.49"], "dipole_D": 3.31, "symmetry_number": 2}, "CH3CH2OH": {"spin": "singlet", "reacting_bonds": ["H–O 0.96 Å, order 0.98"], "dipole_D": 1.66, "symmetry_number": 1}, "Sn(CH3CH2O)Cl": {"spin": "singlet", "reacting_bonds": ["Sn–O 1.95 Å, order 0.98"], "charges_e": ["Sn +0.50"], "dipole_D": 1.71, "symmetry_number": 1}, "HCl": {"spin": "singlet", "reacting_bonds": ["H–Cl 1.28 Å, order 0.99"], "dipole_D": 1.26, "symmetry_number": 1}}, "reaction_enthalpy_at_298_K_kJ_mol": {"ωB97M-V": 47.3, "PW6B95-D3(BJ)": 51.1, "PBE0-D3(BJ)": 52.9, "r²SCAN-D4": 46.6, "CCSD(T)": 40.9, "range": "12.0 kJ/mol, 25% of their mean size", "signs": "agree"}, "of_which_zero_point_kJ_mol": -10.2, "reaction_entropy_at_298_K_J_mol_K": -19.1, "ωB97M-V_reaction_free_energy_at_1_bar_kJ_mol": {"100 °C": 54.8, "200 °C": 57.2, "300 °C": 59.6, "400 °C": 61.9}, "paths": [{"whole_spin": "singlet", "tries": 72, "path": "The lowest found. A lower one may exist.", "stages": [{"no_barrier": "On the potential the free products can fall together into the reactants' complex with no barrier. ωB97X-D3(BJ) single points at 21 places on that approach, from +1 to -149 kJ/mol over those molecules in their lowest spins, show none over 4 kJ/mol, though one between two of them wouldn't show, and that functional and basis tend to bind more than ωB97M-V does."}], "lowest_complexes_found": [{"what": "the reactants' complex", "enthalpy_over_the_free_reactants_at_298_K_kJ_mol": {"ωB97M-V": -78.3, "PW6B95-D3(BJ)": -73.1, "PBE0-D3(BJ)": -74.9, "r²SCAN-D4": -78.6, "range": "5.5 kJ/mol, 7% of their mean size", "signs": "agree"}, "entropy_at_298_K_J_mol_K": -156.5, "parting": ["Sn–Cl 2.41 Å, order 0.86", "H–O 0.97 Å, order 0.92"], "forming": ["Sn–O 2.34 Å, order 0.30", "H–Cl 2.52 Å, order 0.05"], "charge_on_the_first_reactants_atoms_e": -0.2}]}], "rates": {"no_saddle": "The methods enter only by the reaction's free energy, so their agreement says nothing of the rate's error.", "°C": [100, 200, 300, 400], "log10_rate_constant_cm3_per_molecule_and_s": {"ωB97M-V": [-17.1, -15.7, -14.7, -14.1], "PW6B95-D3(BJ)": [-17.6, -16.1, -15.1, -14.4], "PBE0-D3(BJ)": [-17.9, -16.3, -15.2, -14.5], "r²SCAN-D4": [-17.0, -15.6, -14.7, -14.0], "CCSD(T)": [-16.2, -15.0, -14.2, -13.6], "range": [1.7, 1.3, 1.0, 0.9]}, "ωB97M-V_log10_chance_per_collision": [-7.6, -6.3, -5.4, -4.8], "ωB97M-V_limited_at_300_°C_by": "the products' parting, so this is only a ceiling, and the need to line up can make the real rate far lower"}, "run_times": ["search over shapes, conformers and spins, with the learned potential OrbMol-v2, 4 runs (2 to 10 atoms): 10 to 49 s each on 4 vCPUs (AMD EPYC, Intel Xeon).", "ωB97X-D3(BJ) relaxations and vibrations, and single points in four functionals, in PySCF, 3 runs (2 to 9 atoms): 8 to 112 s each on 4 vCPUs (AMD EPYC, Intel Xeon).", "ωB97X-D3(BJ) relaxations and vibrations, and single points in four functionals, in PySCF (10 atoms): 507 s on 8 vCPUs (AMD EPYC).", "search for a reaction's path, with the learned potential OrbMol-v2 (12 atoms): 245 s on 16 vCPUs (AMD EPYC).", "ωB97X-D3(BJ) single points along a path, in PySCF (12 atoms): 172 s on 8 vCPUs (AMD EPYC).", "ωB97X-D3(BJ) relaxation of a complex, its vibrations, and single points in four functionals, in PySCF (12 atoms): 543 s on 8 vCPUs (AMD EPYC).", "CCSD(T) in a triple-zeta basis, and MP2 in that and a quadruple-zeta one, in PySCF, 3 runs (2 to 9 atoms): 4 to 73 s each on 4 vCPUs (AMD EPYC, Intel Xeon).", "CCSD(T) in a triple-zeta basis, and MP2 in that and a quadruple-zeta one, in PySCF (10 atoms): 411 s on 8 vCPUs (AMD EPYC)."]}